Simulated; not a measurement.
{"material": "Fm-3m YP(100) on I4/mmm Ba₂PbO₄(001)", "family": "metals on semiconductors and insulators", "design": {"substrate": "Ba2PbO4", "film": "YP", "fit": 1}, "method": "One abrupt interface between two stoichiometric slabs in vacuum, at 0 K, with the film strained to the substrate. Indices are on the axes of each space group's standard setting. Each crystal was relaxed beforehand in r²SCAN+rVV10 in VASP. The learned potential PET-MAD ranked its faces and endings, and with D3 chose the arrangement, and but for magnetic metals and some other magnets set the film's thinning and inner displacements and each slab's far face, which DFT holds as they are. r²SCAN+rVV10 in our DFT code (PAW, 480 eV, dipole correction) relaxed up to 6 Å on each side of the interface, and the same atoms of each slab alone, for up to three pairs of endings. The values are those of the pair with the highest work of separation less the cost of its two cuts, which is the potential's less what the bare slabs gain in DFT. Band edges are those of the unstrained bulk crystals in HSE06, plus any spin–orbit shift from r²SCAN in VASP, lined up by the atoms' potentials in each slab's middle, and followed to the interface along any field there.", "check_against_measurements": {"summary": "The barriers were compared with published measurements on 249 pairs, whatever face was measured and with a pair's two barriers related by its measured gap, and were 0.45 eV off for electrons and 0.53 for holes (root mean square), with the largest misses on wide gaps. Their differences between two substrates under one metal beat predicting none, though for electrons only narrowly without the gaps of over 5 eV, but those between two metals on one substrate didn't: they were 0.44 eV off against 0.38, though 70% of those measured at 0.2 eV or more had the right sign. The works were compared with those of 62 pairs, mostly from liquid drops on ceramics or glass and then raised by 28% (the median by which the solid metals' calculated surface energies exceed their liquids' measured surface tensions), and were 0.76 J/m² too high on average, most of all on nitrides, SiC and diamond, and their differences were worse than predicting none (1.04 against 0.54 J/m²). The dipole is unchecked. Where two metals' barriers were calculated to differ by 0.65 eV or more, the measured difference was typically a third of that, so a ranking of metals is the calculation's, and may not hold in real contacts. The 25 electron barriers that were calculated at 0.6 eV or less, with 1.5 eV or more for holes, were 0.5 eV too low on average. About a fifth of the library was added after this comparison: most of its magnets, ordered alloys and semimetals, every crystal of over 24 atoms, and those with Pr, Nd or a noble gas. Eleven electron barriers with those metals, seven of them Cr's, were then 0.77 eV off, or 0.43 without Cr on BN, which was 2.2 eV too low. Three more were stopped unfinished.", "properties": {"electron barrier": {"bar": "missed, with an error in a change of substrate of 0.63 eV, against a bar of 0.40 and 1.31 for predicting no change", "least_change_taken_as_resolved": "0.65 eV"}, "hole barrier": {"bar": "missed, with an error in a change of substrate of 0.80 eV, against a bar of 0.40 and 1.71 for predicting no change", "least_change_taken_as_resolved": "0.8 eV"}}, "failed": {"a barrier's change between two metals on one substrate": "an error of 0.44 eV, against a bar of 0.40 and 0.38 for predicting no change", "work of separation": "an error in a change of 1.04 J/m², against a bar of 0.45 and 0.54 for predicting no change"}}, "known_limit": "Against measurements of liquid metals on crystals with a gap, this method's works of separation did worse than predicting no change. They are those of ideal, clean faces, and can be many times the measured ones, above all on diamond, SiC and nitrides. Our DFT code often warns that a k-mesh, which is shifted off Γ, lacks the crystal's symmetry. For 107 bulk crystals with that warning, the HSE06 gaps were within 0.1 eV of VASP's. Its effect on the slabs is untested.", "warnings": ["Nothing tests how far the two crystals would react in time, or whether this interface could be grown. Other faces, endings or oxygen contents can give very different values."], "caution": "Some of these results are doubtful; see the notes after them.", "substrate": {"formula": "Ba2PbO4", "space_group": "I4/mmm", "lattice_lengths_A": [4.31, 4.31, 13.245], "face": "(001)", "cells_in_the_ending": 1, "outer_planes_before_relaxing": "BaO, PbO₂ at 2.2 Å", "on_the_relaxed_bare_face": "each element's outermost atom lies at a depth of 0.0 Å for O, 0.2 Å for Ba and 2.1 Å for Pb", "hse06_gap_eV": 2.41, "r2scan_rvv10_gap_without_spin_orbit_coupling_eV": 1.74, "spin_orbit_coupling_included": true, "bare_ionisation_energy_eV": 4.82, "bare_electron_affinity_eV": 2.41}, "film": {"formula": "YP", "space_group": "Fm-3m", "lattice_lengths_A": [5.67, 5.67, 5.67], "face": "(100)", "cells_in_the_ending": 1, "outer_planes_before_relaxing": "YP, YP at 2.8 Å", "on_the_relaxed_bare_face": "each element's outermost atom lies at a depth of 0.0 Å for P and 0.1 Å for Y", "note": "The lattice lengths are the unstrained crystal's, and the bare levels the strained film's.", "bare_work_function_eV": 4.03}, "fit": "5 cells of YP(100) on 4 of Ba₂PbO₄(001), with [031] along [010], in 74.3 Å² and 134 atoms; the film is strained by −3.8% and −3.8% in the plane and +0.6% along its normal", "values": {"electron_barrier_eV": 0.44, "hole_barrier_eV": 1.96, "work_of_separation_J_per_m2": 0.84, "shortest_distance_across_A": 2.09, "interface_dipole_eV": 1.17}, "standard_errors": {}, "definitions": {"electron_barrier_eV": "The substrate's conduction edge less the Fermi level.", "hole_barrier_eV": "The Fermi level less the substrate's valence edge.", "work_of_separation_J_per_m2": "The energy to part the interface into two relaxed slabs, with the film still strained.", "shortest_distance_across_A": "The shortest distance between an atom of the substrate and one of the film.", "interface_dipole_eV": "How far joining raises the film's levels against the substrate's, from where a common vacuum level puts them."}, "search": ["the learned potential PET-MAD, with D3's dispersion, relaxed 32 placings, and has a work of separation of 1.15 J/m² for this one", "Ba₂PbO₄ ends, before relaxing and in one cell of its face, in BaO, PbO₂ at 2.2 Å", "YP ends, before relaxing and in one cell of its face, in YP, YP at 2.8 Å"], "other_endings": [], "bonding": "shortest distance across 2.09 Å (Y–O, the film's atom first); contacts within 1.17 times their covalent radii and 0.7 Å of both atoms' shortest: Y–O 5.4 per nm² at 2.09–2.15 Å, P–Ba 5.4 per nm² at 3.19–3.48 Å", "structure": {"cell_A": [[8.621, 0.0, 0.0], [0.0, 8.621, 0.0], [0.0, 0.0, 46.08]], "symbols": "O Ba Pb O O Ba O O Ba Pb O O Ba O O Ba Pb O O Ba O O Ba Pb O O Ba O O Ba Pb O O Ba O O Ba Pb O O Ba O O Ba Pb O O Ba O O Ba Pb O O Ba O O Ba Pb O O Ba O O Ba Pb O O Ba O O Ba Pb O O Ba O O Ba Pb O O Ba O Y P Y P Y P Y P Y P Y P Y P Y P Y P Y P Y P Y P Y P Y P Y P Y P Y P Y P Y P Y P Y P Y P Y P Y P Y P", "substrate_atoms": 84, "positions_from_the_learned_potential_A": [[8.61, 0.0, 6.76], [2.15, 2.15, 6.98], [4.31, 4.31, 8.89], [2.15, 4.31, 8.88], [4.3, 2.16, 8.88], [2.15, 2.15, 10.81], [4.31, 4.32, 11.05], [2.16, 2.16, 13.35], [4.31, 4.31, 13.59], [2.16, 2.16, 15.51], [4.31, 2.16, 15.51], [2.16, 4.31, 15.51], [0.0, 0.0, 17.43], [2.16, 2.16, 17.67], [0.14, 0.04, 19.93], [2.1, 2.14, 20.17], [0.03, 0.01, 22.03], [2.14, 8.31, 22.45], [0.36, 2.18, 22.43], [2.5, 2.53, 24.37], [5.02, 2.93, 25.37], [8.61, 4.31, 6.76], [2.15, 6.46, 6.98], [4.31, 0.0, 8.89], [2.15, 8.62, 8.88], [4.3, 6.47, 8.88], [2.15, 6.46, 10.81], [4.31, 0.01, 11.05], [2.16, 6.47, 13.35], [4.31, 8.62, 13.59], [2.16, 6.47, 15.51], [4.31, 6.47, 15.51], [2.16, 8.62, 15.51], [0.0, 4.31, 17.43], [2.16, 6.47, 17.67], [0.18, 4.3, 20.01], [2.2, 6.46, 20.21], [0.05, 4.32, 22.17], [2.16, 4.68, 22.62], [8.28, 6.46, 22.42], [1.2, 6.88, 24.66], [7.07, 7.79, 25.46], [4.3, 0.0, 6.76], [6.46, 2.15, 6.98], [8.62, 4.31, 8.89], [6.46, 4.31, 8.88], [8.61, 2.16, 8.88], [6.46, 2.15, 10.81], [8.62, 4.32, 11.05], [6.47, 2.16, 13.35], [8.62, 4.31, 13.59], [6.47, 2.16, 15.51], [8.62, 2.16, 15.51], [6.47, 4.31, 15.51], [4.31, 0.0, 17.43], [6.47, 2.16, 17.67], [4.28, 8.42, 20.0], [6.44, 2.18, 20.24], [4.32, 8.58, 22.16], [6.52, 0.35, 22.14], [4.01, 2.17, 22.04], [7.15, 1.69, 24.57], [8.47, 4.41, 25.23], [4.3, 4.31, 6.76], [6.46, 6.46, 6.98], [8.62, 0.0, 8.89], [6.46, 8.62, 8.88], [8.61, 6.47, 8.88], [6.46, 6.46, 10.81], [8.62, 0.01, 11.05], [6.47, 6.47, 13.35], [8.62, 8.62, 13.59], [6.47, 6.47, 15.51], [8.62, 6.47, 15.51], [6.47, 8.62, 15.51], [4.31, 4.31, 17.43], [6.47, 6.47, 17.67], [4.22, 4.49, 19.94], [6.43, 6.48, 20.26], [4.28, 4.33, 22.05], [6.5, 4.03, 22.2], [4.67, 6.43, 22.45], [6.21, 5.62, 24.52], [1.26, 0.73, 25.51], [5.01, 2.66, 39.18], [4.15, 0.08, 39.32], [4.15, 0.08, 36.42], [5.01, 2.66, 36.41], [5.01, 2.66, 33.57], [4.14, 0.08, 33.57], [4.15, 0.11, 30.61], [5.0, 2.68, 30.77], [4.98, 2.71, 27.41], [4.13, 0.04, 27.8], [6.73, 7.84, 39.18], [5.87, 5.25, 39.32], [5.87, 5.25, 36.42], [6.73, 7.84, 36.41], [6.73, 7.84, 33.57], [5.87, 5.25, 33.57], [5.91, 5.24, 30.66], [6.73, 7.84, 30.77], [6.78, 7.84, 27.5], [5.88, 5.27, 27.89], [1.56, 0.94, 39.18], [0.7, 6.97, 39.32], [0.7, 6.97, 36.42], [1.56, 0.94, 36.41], [1.56, 0.94, 33.57], [0.7, 6.97, 33.57], [0.67, 6.97, 30.69], [1.55, 0.93, 30.76], [1.5, 0.88, 27.54], [0.74, 6.89, 27.97], [3.28, 6.11, 39.18], [2.42, 3.53, 39.32], [2.42, 3.53, 36.42], [3.28, 6.11, 36.41], [3.28, 6.11, 33.57], [2.42, 3.53, 33.57], [2.41, 3.5, 30.62], [3.29, 6.11, 30.79], [3.31, 6.1, 28.06], [2.41, 3.54, 27.81], [8.46, 4.39, 39.18], [7.59, 1.8, 39.32], [7.59, 1.8, 36.42], [8.45, 4.39, 36.41], [8.45, 4.39, 33.57], [7.59, 1.8, 33.57], [7.59, 1.81, 30.64], [8.47, 4.38, 30.79], [8.47, 4.35, 27.32], [7.55, 1.83, 27.92]], "relaxed_positions_A": [[8.61, 0.0, 6.76], [2.15, 2.15, 6.98], [4.31, 4.31, 8.89], [2.15, 4.31, 8.88], [4.3, 2.16, 8.88], [2.15, 2.15, 10.81], [4.31, 4.32, 11.05], [2.16, 2.16, 13.35], [4.31, 4.31, 13.59], [2.16, 2.16, 15.51], [4.31, 2.16, 15.51], [2.16, 4.31, 15.51], [0.0, 0.0, 17.43], [2.16, 2.16, 17.67], [0.14, 0.07, 19.91], [2.09, 2.17, 20.22], [0.02, 0.01, 22.0], [2.13, 8.52, 22.42], [0.14, 2.18, 22.33], [2.53, 2.51, 24.38], [5.02, 2.99, 25.29], [8.61, 4.31, 6.76], [2.15, 6.46, 6.98], [4.31, 0.0, 8.89], [2.15, 8.62, 8.88], [4.3, 6.47, 8.88], [2.15, 6.46, 10.81], [4.31, 0.01, 11.05], [2.16, 6.47, 13.35], [4.31, 8.62, 13.59], [2.16, 6.47, 15.51], [4.31, 6.47, 15.51], [2.16, 8.62, 15.51], [0.0, 4.31, 17.43], [2.16, 6.47, 17.67], [0.1, 4.26, 20.01], [2.18, 6.46, 20.25], [0.02, 4.32, 22.19], [2.16, 4.43, 22.39], [8.47, 6.47, 22.28], [1.08, 7.0, 24.72], [7.18, 7.73, 25.42], [4.3, 0.0, 6.76], [6.46, 2.15, 6.98], [8.62, 4.31, 8.89], [6.46, 4.31, 8.88], [8.61, 2.16, 8.88], [6.46, 2.15, 10.81], [8.62, 4.32, 11.05], [6.47, 2.16, 13.35], [8.62, 4.31, 13.59], [6.47, 2.16, 15.51], [8.62, 2.16, 15.51], [6.47, 4.31, 15.51], [4.31, 0.0, 17.43], [6.47, 2.16, 17.67], [4.26, 8.38, 19.99], [6.5, 2.19, 20.27], [4.32, 8.57, 22.14], [6.51, 0.17, 22.12], [4.17, 2.17, 22.02], [7.16, 1.68, 24.58], [8.44, 4.42, 25.09], [4.3, 4.31, 6.76], [6.46, 6.46, 6.98], [8.62, 0.0, 8.89], [6.46, 8.62, 8.88], [8.61, 6.47, 8.88], [6.46, 6.46, 10.81], [8.62, 0.01, 11.05], [6.47, 6.47, 13.35], [8.62, 8.62, 13.59], [6.47, 6.47, 15.51], [8.62, 6.47, 15.51], [6.47, 8.62, 15.51], [4.31, 4.31, 17.43], [6.47, 6.47, 17.67], [4.26, 4.49, 19.92], [6.42, 6.46, 20.27], [4.3, 4.3, 22.02], [6.48, 4.2, 22.15], [4.47, 6.39, 22.46], [6.12, 5.61, 24.56], [1.16, 0.81, 25.49], [5.02, 2.67, 39.13], [4.16, 0.08, 39.26], [4.16, 0.08, 36.37], [5.02, 2.67, 36.35], [5.02, 2.67, 33.51], [4.16, 0.08, 33.51], [4.16, 0.11, 30.56], [5.01, 2.67, 30.65], [4.96, 2.73, 27.37], [4.13, 0.04, 27.62], [6.75, 7.84, 39.13], [5.89, 5.25, 39.26], [5.88, 5.25, 36.37], [6.75, 7.84, 36.35], [6.74, 7.84, 33.51], [5.88, 5.25, 33.51], [5.91, 5.25, 30.62], [6.74, 7.85, 30.66], [6.79, 7.84, 27.48], [5.89, 5.28, 27.81], [1.57, 0.94, 39.13], [0.71, 6.98, 39.26], [0.71, 6.98, 36.37], [1.57, 0.94, 36.35], [1.57, 0.94, 33.51], [0.71, 6.98, 33.51], [0.69, 6.97, 30.65], [1.56, 0.94, 30.65], [1.49, 0.91, 27.55], [0.75, 6.89, 27.89], [3.3, 6.12, 39.13], [2.44, 3.53, 39.26], [2.44, 3.53, 36.37], [3.3, 6.12, 36.35], [3.3, 6.12, 33.51], [2.43, 3.53, 33.51], [2.42, 3.5, 30.58], [3.3, 6.11, 30.72], [3.32, 6.11, 28.02], [2.4, 3.55, 27.7], [8.47, 4.39, 39.13], [7.61, 1.81, 39.26], [7.61, 1.81, 36.37], [8.47, 4.39, 36.35], [8.47, 4.39, 33.51], [7.61, 1.8, 33.51], [7.6, 1.81, 30.6], [8.47, 4.38, 30.67], [8.47, 4.37, 27.24], [7.53, 1.85, 27.84]], "largest_force_eV_per_A": 0.059}, "notes_on_the_results": {"warnings": ["YP has few states at its Fermi level, which its faces, strain or doping can therefore move, and it's calculated without spin–orbit coupling.", "The joined cell has rearranged, moving an atom of O in Ba₂PbO₄ by 3.2 Å, and another search could end elsewhere.", "The crystals have begun to react or mix, and the values include that. These atoms have lost at least half of their shortest bonds to their own crystal, and are bonded to the other: 4 O of Ba₂PbO₄ (from Pb to Y)."]}, "run_times": ["structure search with the learned potential PET-MAD and D3 (134 atoms): 242 s on 16 vCPUs (Intel Xeon).", "r²SCAN+rVV10 potentials and edges of a bulk crystal in our DFT code (7 atoms): 9 s on 16 vCPUs (Intel Xeon).", "HSE06 band edges of a bulk crystal in our DFT code (7 atoms): 12 s on 16 vCPUs (Intel Xeon).", "r²SCAN+rVV10 relaxation of a slab in our DFT code, 3 runs (50 to 134 atoms): 17 to 270 s each on 16 vCPUs (Intel Xeon).", "r²SCAN+rVV10 single point of a slab in our DFT code (134 atoms): 285 s on 60 vCPUs (Intel Xeon).", "r²SCAN+rVV10 single point of a slab in our DFT code, 2 runs (50 to 84 atoms): 65 to 438 s each on 16 vCPUs (Intel Xeon)."]}